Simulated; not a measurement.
{"series": "Single impacts of Kr at 25 eV on Si(100)-(2×1), with one Br on each dimer atom, along the normal", "what_changes": "the aim", "about": "These values are gathered from the members' own records, and the series may have further members that aren't given here. A pair of members is compared in the methods that have both. The methods disagree on it if two put it in opposite orders, each by more than any stated margin, and it's otherwise too close to tell if one is within that margin. Signs are counted likewise. A percentage is null where the mean size is within the margin. Agreement between methods doesn't show that they're right.", "quantities": [{"quantity": "the share of its energy that the projectile takes away, in %", "methods_and_checks": ["Each value is from one trajectory of a neutral atom into a slab at rest, by Born–Oppenheimer dynamics in VASP in the functional that is named. It hasn't been checked against measurements. The periodic cells are small, which can change what leaves and the damage. Such cells were tested against much larger ones with Ar, on a learned potential. Where either cell lost an atom off its top, both lost as many in about 70%. The counts of broken bonds differed by 28% of their mean. Bonds are judged by distance."], "members": [{"member": "a point 0.1 Å from the highest Si atom", "note": "In r²SCAN: The Kr is reflected, and keeps 0.95 eV (3.8% of its energy). Nothing else leaves within 641 fs. Once relaxed, atoms of the slab that have moved by over 1 Å: 2 Br (the deepest began 2.1 Å above the host's top), of which 1 took a like atom's place. The furthest move is 9.10 Å. Bonds between its remaining atoms that are broken: 2 Si–Br and 1 Si–Si. New ones: 5 Si–Br (2.23 to 2.84 Å).", "r²SCAN": 3.8}, {"member": "point 1 of an evenly scattered sequence", "note": "In r²SCAN: The Kr is reflected, and keeps 1.67 eV (6.7% of its energy). Nothing else leaves within 680 fs. No bond is left broken or new. Its own record lists a doubt.", "r²SCAN": 6.7}]}, {"quantity": "the projectile's greatest depth beneath the host's highest atom, in Å", "methods_and_checks": ["Each value is from one trajectory of a neutral atom into a slab at rest, by Born–Oppenheimer dynamics in VASP in the functional that is named. It hasn't been checked against measurements."], "members": [{"member": "a point 0.1 Å from the highest Si atom", "r²SCAN": -2.76}, {"member": "point 1 of an evenly scattered sequence", "note": "Its own record lists a doubt.", "r²SCAN": -1.54}]}, {"quantity": "the greatest kinetic energy of any of the slab's atoms, in eV", "methods_and_checks": ["Each value is from one trajectory of a neutral atom into a slab at rest, by Born–Oppenheimer dynamics in VASP in the functional that is named. It hasn't been checked against measurements."], "members": [{"member": "a point 0.1 Å from the highest Si atom", "r²SCAN": 15.51}, {"member": "point 1 of an evenly scattered sequence", "note": "Its own record lists a doubt.", "r²SCAN": 13.57}]}, {"quantity": "the potential energy at the step with the greatest force on the projectile, in eV", "methods_and_checks": ["Single points in VASP on structures from one r²SCAN trajectory for each member, counted from the slab at rest and the projectile far away. All the methods share those structures, and what an impact leaves is partly chance, so their agreement doesn't make a jump between members a trend. No such energy has been checked against a measurement."], "members": [{"member": "a point 0.1 Å from the highest Si atom", "r²SCAN": 11.62, "r²SCAN+rVV10": 11.47, "PBEsol": 10.82, "RPBE": 11.8}, {"member": "point 1 of an evenly scattered sequence", "note": "Its own record lists a doubt.", "r²SCAN": 10.75, "r²SCAN+rVV10": 10.6, "PBEsol": 9.97, "RPBE": 10.93}], "agreement": {"margin": 0.2, "all methods": {"on_each_member's_sign": {"agree": 2, "disagree": 0}, "on_each_pair's_order": {"agree": 1, "disagree": 0}}, "r²SCAN+rVV10 against r²SCAN": {"on_each_member's_sign": {"agree": 2, "disagree": 0}, "on_each_pair's_order": {"agree": 1, "disagree": 0}, "mean_difference": -0.15, "mean_absolute_difference_as_percent_of_the_mean_size": 1.3, "mean_absolute_difference_in_changes_between_members_as_percent_of_their_mean_size": 0.0}, "PBEsol against r²SCAN": {"on_each_member's_sign": {"agree": 2, "disagree": 0}, "on_each_pair's_order": {"agree": 1, "disagree": 0}, "mean_difference": -0.79, "mean_absolute_difference_as_percent_of_the_mean_size": 7.1, "mean_absolute_difference_in_changes_between_members_as_percent_of_their_mean_size": 2.3}, "RPBE against r²SCAN": {"on_each_member's_sign": {"agree": 2, "disagree": 0}, "on_each_pair's_order": {"agree": 1, "disagree": 0}, "mean_difference": 0.18, "mean_absolute_difference_as_percent_of_the_mean_size": 1.6, "mean_absolute_difference_in_changes_between_members_as_percent_of_their_mean_size": 0.0}}}]}